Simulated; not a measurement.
{"series": "Wet etching of SiF₃–CH₃ by F⁻", "what_changes": "the number of explicit waters", "about": "These values are gathered from the members' own records, and the series may have further members that aren't given here. A pair of members is compared in the methods that have both. The methods disagree on it if two put it in opposite orders, each by more than any stated margin, and it's otherwise too close to tell if one is within that margin. Signs are counted likewise. A percentage is null where the mean size is within the margin. Agreement between methods doesn't show that they're right.", "quantities": [{"quantity": "the free-energy barrier at 25 °C, in kJ/mol, as the largest rise from the separate reactants, their complex or an intermediate", "methods_and_checks": ["Each cluster is a free molecule, whose name gives the bond that breaks after a dash, or as atoms 1 and 2 of its SMILES, and one step's rate isn't a film's etch rate. The functionals' values are def2-TZVPD single points by PySCF 2.15.1, in SMD water unless another continuum is named, on B3LYP-D4's structures, which a learned potential proposed, and with B3LYP-D4's vibrations. Any CCSD(T) is Psi4 1.11's DLPNO, with MP2's correction to the basis limit and ωB97M-V's solvation. The separate reactants are the cluster alone, and the etchant with its waters, each at 1 mol/L but for water, which is pure. Every method's barrier is along the path whose top is the lowest found by ωB97M-V, though it may start from a minimum beside that path, and every method's highest free energy is on that same path, which needn't be the lowest by the other methods. These calculations missed their check against measurements. ωB97M-V's barriers are 13 kJ/mol (17%) off on average for molecules in water, and order 49 of 53 clearly different pairs rightly, but its differences are about as far off as the measured ones are large. Against films' etch rates it's 27 kJ/mol (30%) off for Si, Ge and their compounds, and 44 (54%) too low for metals' oxides. It orders only 24 of 35 clear pairs of films rightly, and wrongly makes nitride faster than silica in dilute HF, and Ge slower than Si in H₂O₂.", {"for": ["no further water molecules", "1 further water molecule"], "about": "The continuum alone hydrates a small ion too weakly, so with few waters the separate reactants lie too high, by tens of kJ/mol where there are none, and the levels above them are too low. The barrier can still be much higher, with so little water to carry a proton or hydrate the group that leaves."}], "members": [{"member": "no further water molecules", "note": "Associative. Its record lists a doubt.", "ωB97M-V": 243.2, "PBE0-D3(BJ)": 247.3, "r²SCAN-D4": 240.2, "LC-ωPBE-D3(BJ)": 264.2, "CCSD(T)": 235.3, "ωB97M-V in C-PCM": 246.0}, {"member": "1 further water molecule", "note": "Associative.", "ωB97M-V": 129.6, "PBE0-D3(BJ)": 124.9, "r²SCAN-D4": 114.3, "LC-ωPBE-D3(BJ)": 128.3, "CCSD(T)": 138.7, "ωB97M-V in C-PCM": 128.0}, {"member": "2 further water molecules", "note": "Associative.", "ωB97M-V": 129.9, "PBE0-D3(BJ)": 125.7, "r²SCAN-D4": 115.6, "LC-ωPBE-D3(BJ)": 127.2, "CCSD(T)": 138.7, "ωB97M-V in C-PCM": 128.1}, {"member": "3 further water molecules", "note": "Associative.", "ωB97M-V": 126.2, "PBE0-D3(BJ)": 125.4, "r²SCAN-D4": 111.0, "LC-ωPBE-D3(BJ)": 128.9, "CCSD(T)": 135.1, "ωB97M-V in C-PCM": 124.0}, {"member": "4 further water molecules", "note": "Associative. Its record lists a doubt.", "ωB97M-V": 134.2, "PBE0-D3(BJ)": 135.9, "r²SCAN-D4": 118.4, "LC-ωPBE-D3(BJ)": 141.1, "CCSD(T)": 146.4, "ωB97M-V in C-PCM": 127.0}, {"member": "6 further water molecules", "note": "Associative. Its record lists a doubt.", "ωB97M-V": 132.8, "PBE0-D3(BJ)": 130.7, "r²SCAN-D4": 115.4, "LC-ωPBE-D3(BJ)": 139.2, "ωB97M-V in C-PCM": 122.7}], "agreement": {"margin": 4.0, "all methods": {"on_each_member's_sign": {"agree": 6, "disagree": 0}, "on_each_pair's_order": {"agree": 5, "disagree": 2, "too_close_to_tell": 8}}, "PBE0-D3(BJ) against ωB97M-V": {"on_each_member's_sign": {"agree": 6, "disagree": 0}, "on_each_pair's_order": {"agree": 9, "disagree": 0, "too_close_to_tell": 6}, "mean_difference": -1.0, "mean_absolute_difference_as_percent_of_the_mean_size": 2.0, "mean_absolute_difference_in_changes_between_members_as_percent_of_their_mean_size": 10.5}, "r²SCAN-D4 against ωB97M-V": {"on_each_member's_sign": {"agree": 6, "disagree": 0}, "on_each_pair's_order": {"agree": 8, "disagree": 0, "too_close_to_tell": 7}, "mean_difference": -13.5, "mean_absolute_difference_as_percent_of_the_mean_size": 9.0, "mean_absolute_difference_in_changes_between_members_as_percent_of_their_mean_size": 12.7}, "LC-ωPBE-D3(BJ) against ωB97M-V": {"on_each_member's_sign": {"agree": 6, "disagree": 0}, "on_each_pair's_order": {"agree": 9, "disagree": 0, "too_close_to_tell": 6}, "mean_difference": 5.5, "mean_absolute_difference_as_percent_of_the_mean_size": 4.6, "mean_absolute_difference_in_changes_between_members_as_percent_of_their_mean_size": 24.4}, "ωB97M-V in C-PCM against ωB97M-V": {"on_each_member's_sign": {"agree": 6, "disagree": 0}, "on_each_pair's_order": {"agree": 5, "disagree": 0, "too_close_to_tell": 10}, "mean_difference": -3.35, "mean_absolute_difference_as_percent_of_the_mean_size": 2.9, "mean_absolute_difference_in_changes_between_members_as_percent_of_their_mean_size": 13.6}, "CCSD(T) against ωB97M-V": {"on_each_member's_sign": {"agree": 5, "disagree": 0}, "on_each_pair's_order": {"agree": 7, "disagree": 0, "too_close_to_tell": 3}, "mean_difference": 6.22, "mean_absolute_difference_as_percent_of_the_mean_size": 6.1, "mean_absolute_difference_in_changes_between_members_as_percent_of_their_mean_size": 17.0}}}, {"quantity": "the path's highest free energy above the separate reactants at 25 °C, in kJ/mol", "methods_and_checks": ["Each cluster is a free molecule, whose name gives the bond that breaks after a dash, or as atoms 1 and 2 of its SMILES, and one step's rate isn't a film's etch rate. The functionals' values are def2-TZVPD single points by PySCF 2.15.1, in SMD water unless another continuum is named, on B3LYP-D4's structures, which a learned potential proposed, and with B3LYP-D4's vibrations. Any CCSD(T) is Psi4 1.11's DLPNO, with MP2's correction to the basis limit and ωB97M-V's solvation. The separate reactants are the cluster alone, and the etchant with its waters, each at 1 mol/L but for water, which is pure. Every method's barrier is along the path whose top is the lowest found by ωB97M-V, though it may start from a minimum beside that path, and every method's highest free energy is on that same path, which needn't be the lowest by the other methods. These calculations missed their check against measurements. ωB97M-V's barriers are 13 kJ/mol (17%) off on average for molecules in water, and order 49 of 53 clearly different pairs rightly, but its differences are about as far off as the measured ones are large. Against films' etch rates it's 27 kJ/mol (30%) off for Si, Ge and their compounds, and 44 (54%) too low for metals' oxides. It orders only 24 of 35 clear pairs of films rightly, and wrongly makes nitride faster than silica in dilute HF, and Ge slower than Si in H₂O₂.", {"for": ["no further water molecules", "1 further water molecule"], "about": "The continuum alone hydrates a small ion too weakly, so with few waters the separate reactants lie too high, by tens of kJ/mol where there are none, and the levels above them are too low. The barrier can still be much higher, with so little water to carry a proton or hydrate the group that leaves."}], "members": [{"member": "no further water molecules", "ωB97M-V": 159.3, "PBE0-D3(BJ)": 167.1, "r²SCAN-D4": 151.7, "LC-ωPBE-D3(BJ)": 186.2, "CCSD(T)": 149.0, "ωB97M-V in C-PCM": 160.8}, {"member": "1 further water molecule", "ωB97M-V": 83.8, "PBE0-D3(BJ)": 86.2, "r²SCAN-D4": 68.8, "LC-ωPBE-D3(BJ)": 89.2, "CCSD(T)": 91.9, "ωB97M-V in C-PCM": 81.2}, {"member": "2 further water molecules", "ωB97M-V": 108.3, "PBE0-D3(BJ)": 111.3, "r²SCAN-D4": 95.3, "LC-ωPBE-D3(BJ)": 112.7, "CCSD(T)": 117.5, "ωB97M-V in C-PCM": 104.8}, {"member": "3 further water molecules", "ωB97M-V": 122.4, "PBE0-D3(BJ)": 125.4, "r²SCAN-D4": 107.9, "LC-ωPBE-D3(BJ)": 128.9, "CCSD(T)": 133.6, "ωB97M-V in C-PCM": 116.2}, {"member": "4 further water molecules", "ωB97M-V": 134.2, "PBE0-D3(BJ)": 135.9, "r²SCAN-D4": 118.4, "LC-ωPBE-D3(BJ)": 141.1, "CCSD(T)": 146.4, "ωB97M-V in C-PCM": 127.0}, {"member": "6 further water molecules", "ωB97M-V": 132.8, "PBE0-D3(BJ)": 130.7, "r²SCAN-D4": 115.4, "LC-ωPBE-D3(BJ)": 139.2, "ωB97M-V in C-PCM": 122.2}], "agreement": {"margin": 4.0, "all methods": {"on_each_member's_sign": {"agree": 6, "disagree": 0}, "on_each_pair's_order": {"agree": 13, "disagree": 0, "too_close_to_tell": 2}}, "PBE0-D3(BJ) against ωB97M-V": {"on_each_member's_sign": {"agree": 6, "disagree": 0}, "on_each_pair's_order": {"agree": 14, "disagree": 0, "too_close_to_tell": 1}, "mean_difference": 2.63, "mean_absolute_difference_as_percent_of_the_mean_size": 2.7, "mean_absolute_difference_in_changes_between_members_as_percent_of_their_mean_size": 11.6}, "r²SCAN-D4 against ωB97M-V": {"on_each_member's_sign": {"agree": 6, "disagree": 0}, "on_each_pair's_order": {"agree": 14, "disagree": 0, "too_close_to_tell": 1}, "mean_difference": -13.9, "mean_absolute_difference_as_percent_of_the_mean_size": 11.2, "mean_absolute_difference_in_changes_between_members_as_percent_of_their_mean_size": 12.4}, "LC-ωPBE-D3(BJ) against ωB97M-V": {"on_each_member's_sign": {"agree": 6, "disagree": 0}, "on_each_pair's_order": {"agree": 14, "disagree": 0, "too_close_to_tell": 1}, "mean_difference": 9.42, "mean_absolute_difference_as_percent_of_the_mean_size": 7.6, "mean_absolute_difference_in_changes_between_members_as_percent_of_their_mean_size": 25.2}, "ωB97M-V in C-PCM against ωB97M-V": {"on_each_member's_sign": {"agree": 6, "disagree": 0}, "on_each_pair's_order": {"agree": 14, "disagree": 0, "too_close_to_tell": 1}, "mean_difference": -4.77, "mean_absolute_difference_as_percent_of_the_mean_size": 4.3, "mean_absolute_difference_in_changes_between_members_as_percent_of_their_mean_size": 16.5}, "CCSD(T) against ωB97M-V": {"on_each_member's_sign": {"agree": 5, "disagree": 0}, "on_each_pair's_order": {"agree": 9, "disagree": 0, "too_close_to_tell": 1}, "mean_difference": 6.08, "mean_absolute_difference_as_percent_of_the_mean_size": 8.4, "mean_absolute_difference_in_changes_between_members_as_percent_of_their_mean_size": 27.2}}}]}